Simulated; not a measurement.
{"property": "cleavage with guests", "host": "Rh", "host_structure": "fcc", "plane": "(1 1 1)", "guest": "Ni on Rh sites", "coverage": "4.0 per nm², which is 1 in 4 of the plane's own cells", "series": ["The cleavage of fcc Rh on (1 1 1), with guests on Rh sites, 1 in 4 cells", "The cleavage of fcc Rh on (1 1 1), with Ni on Rh sites"], "definition": "The guests lie in an ordered sheet at the cut. The work of separation is the energy to part the crystal at a cut, per unit area, and so is the sum of the two new faces' energies. The rigid one moves the two sides apart with no atom relaxed, and the traction is its slope with the opening. The relaxed work's change for each guest is the guest's energy on the new face less that in the crystal, which is the segregation energy in Rice and Wang's theory of embrittlement. A negative one weakens the crystal. The number of guests is fixed, as in a fast fracture, and every cell is neutral. The relaxed work takes them from their lowest form in the crystal to their lowest on a face, and the rigid one parts the crystal as it has relaxed around them. The rigid values are those of one cut. The cut one layer further along, or one that leaves the guests on the other half, can be weaker. Other defects of the same atoms in the crystal, such as an interstitial guest beside a vacancy, weren't searched, and may be lower. The z axis is the plane's normal, so a slab's upper face is (1 1 1).", "method": "r²SCAN in VASP 6.6.1 (a patched build), on 28 sites that are 15.4 Å thick, in a cell of 5.37 × 5.37 Å at 60°, with about 12.5 Å of vacuum once they're apart. The learned potential PET-MAD ranked the plane's cuts, of which r²SCAN's lowest was taken, and searched the clean faces for a reconstruction in this cell. It then relaxed the guest from the faces' outermost Rh sites, and from each sort of Rh site in the crystal, in 22 relaxations. r²SCAN relaxed the lowest forms, and every value and structure here is DFT's. In the crystal the plane's lattice and the cell's lean were held, and its height relaxed on the coarser mesh, so the traction at no opening isn't quite zero. Moments were tried with the guest in the crystal and on a face. In the guest's relaxations, the host's own atoms were given moments only on a face whose clean form has some. Proposed forms in which a layer peels off, or a whole dense plane of a clean face slides onto other sites, were left out, since in a metastable crystal they begin another phase. The slab's middle, with 4 of its atoms, was held as in the crystal. The rest was relaxed on 25 k-points, and the energy is on 75 k-points, with Methfessel–Paxton smearing of 0.16 eV and, where its faces differ, a dipole correction. A relaxation had that only if the slab has a gap and its two vacuum levels differ by over 1 eV. The closed cell has the same points in the plane, and its cut was opened by lengthening its third vector, with fewer points along that as it opens, which can move the curve's tail by up to 3% of the work. All values are from plane waves to 600 eV and the PAW datasets Rh_sv_GW and Ni_sv_GW. Stresses were corrected for the basis's Pulay stress. Moments, parallel on each face, were tried on any d elements among the atoms that lose bonds. A magnetic state is given if it's over 4 meV lower, so where moments are just setting in, a traction can be too high by a few per cent of the peak. PBEsol, RPBE and r²SCAN+rVV10 repeated the key energies, and the traction at r²SCAN's peak, as single points on its structures, strained to their own lattices, but for r²SCAN+rVV10, which is on r²SCAN's. The other functionals had the starting moments of r²SCAN's magnetic states, and tried no others. Bader's charges are from critic2. Neighbours are listed out to 3.28 Å, or to 1.22 times the nearest one's distance if that is more, and gaps are those on the k-mesh. There is no spin–orbit coupling, zero-point motion or temperature.", "known_errors": "On the cases calculated so far, the main method missed its check against published measurements, most of them taken from abstracts or at second hand: against solutes' measured enthalpies of segregation to elements' surfaces, the sign was right in 63 of 69. The size was off by 85% (0.33 eV) at the median of 30, and typically 1.7 times the measured one, and the order was right in 87% of the pairs whose measurements differ by over 30%. In a few tests, a finer k-mesh, a thicker slab or single points in a second code, our DFT code, moved a guest's change in the relaxed work by about 0.01 eV, or under 1% of its cell's work. A harder search of 9 random cases moved none by over 0.01 eV. Those forms are included, but a face, or a guest on a site, may have a lower one too. The changes in the rigid work and the traction depend far more on the guest's form, and on how it lies to the cut: with N in AlN, two equally low forms give the first as 0.0 and −1.0 eV. ", "doubts": ["Some of these results are doubtful; see the notes after them."], "change_in_the_relaxed_work_eV_per_guest": {"r2SCAN": -0.14, "PBEsol": -0.12, "RPBE": -0.1, "r2SCAN+rVV10": -0.18}, "agreement_on_that_change": "The methods agree on the sign. They span 0.08 eV, or 59% of their mean size.", "change_in_the_relaxed_work_percent": {"r2SCAN": -2.0, "PBEsol": -1.6, "RPBE": -1.6, "r2SCAN+rVV10": -2.2}, "change_in_the_rigid_work_eV_per_guest": {"r2SCAN": -0.15, "PBEsol": -0.1, "RPBE": -0.08, "r2SCAN+rVV10": -0.19}, "change_in_the_peak_traction_percent": {"r2SCAN": -3.2, "PBEsol": -2.9, "RPBE": -3.2, "r2SCAN+rVV10": -3.2}, "agreement_on_the_traction's_change": "The methods agree on the sign. They span 0.3 percentage points, or 10% of their mean size.", "relaxed_work_of_separation_J_per_m2": {"with_guests": {"r2SCAN": 4.45, "PBEsol": 4.83, "RPBE": 3.59, "r2SCAN+rVV10": 5.2}, "clean": {"r2SCAN": 4.54, "PBEsol": 4.91, "RPBE": 3.65, "r2SCAN+rVV10": 5.32}}, "peak_traction_GPa": {"with_guests": {"r2SCAN": 33.4, "PBEsol": 36.7, "RPBE": 28.8, "r2SCAN+rVV10": 35.9}, "clean": {"r2SCAN": 34.5, "PBEsol": 37.8, "RPBE": 29.8, "r2SCAN+rVV10": 37.1}}, "cut": {"bonds_broken_in_the_cell": "12 Rh–Rh of 2.69 Å", "outermost_atoms": "4 Rh on both faces", "gap_between_its_atomic_planes_ang": 2.19}, "perfect_crystal_r2SCAN": {"space_group": "Fm-3m (225)", "conventional_cell_to_which_the_indices_refer": {"a_ang": 3.8}, "atoms": [{"element": "Rh", "neighbours_ang": "12 Rh at 2.687", "bader_charge_e": 0.0}]}, "guest_in_the_crystal_r2SCAN": {"distance_from_the_cut's_middle_ang": 1.08, "neighbours_ang": "6 Rh at 2.663, 6 Rh at 2.687", "bader_charge_e": 0.3, "moment_muB": 1.11, "expansion_along_the_normal_on_the_coarser_mesh_ang": -0.02, "that_on_the_finer_mesh_estimated_from_its_remaining_stress_ang": -0.05, "starts_on_the_coarser_mesh": [{"start": "one of the search's", "energy_eV": 0.16, "distance_from_the_cut's_middle_ang": 1.08, "neighbours_ang": "6 Rh at 2.660, 6 Rh at 2.687"}, {"start": "a trial of moments", "ended": "as the one given"}], "structure": {"cell_ang": [[5.374, 0.0, 0.0], [2.687, 4.654, 0.0], [-2.687, -1.551, 15.339]], "atoms_ang": ["Rh 1.344 0.776 1.084", "Rh 2.687 1.552 3.278", "Rh 4.031 2.327 5.475", "Rh 5.375 3.103 7.673", "Rh 6.718 3.879 9.868", "Rh 8.065 4.657 12.077", "Rh 2.691 3.101 1.071", "Rh 4.031 3.878 3.278", "Rh 5.375 4.654 5.475", "Rh 6.718 5.429 7.673", "Rh 8.062 6.206 9.870", "Rh 9.405 6.977 12.077", "Rh 10.749 7.757 14.244", "Rh 4.031 0.780 1.071", "Rh 5.374 1.552 3.278", "Rh 6.718 2.328 5.475", "Rh 8.061 3.103 7.673", "Rh 9.405 3.879 9.870", "Rh 10.745 4.657 12.077", "Rh 12.092 5.430 14.244", "Rh 5.370 3.101 1.071", "Rh 6.718 3.879 3.280", "Rh 8.061 4.654 5.475", "Rh 9.405 5.430 7.673", "Rh 10.748 6.206 9.870", "Rh 12.092 6.981 12.064", "Rh 13.436 7.757 14.244", "Ni 9.405 5.430 14.244"]}}, "guest_on_a_face_r2SCAN": {"face": "upper", "height_over_the_host's_outermost_atom_ang": -0.04, "neighbours_ang": "3 Rh at 2.612, 6 Rh at 2.687", "bader_charge_e": 0.24, "moment_muB": 1.12, "work_function_eV": {"upper_face": 4.96, "lower_face": 5.13}, "moment_muB_per_cell": 5.73, "starts_on_the_coarser_mesh": [{"start": "one of the search's", "energy_eV": 0.2, "face": "upper", "height_over_the_host's_outermost_atom_ang": -0.06, "neighbours_ang": "3 Rh at 2.586, 6 Rh at 2.688"}, {"start": "a trial of moments", "ended": "as the one given"}], "structure": {"cell_ang": [[5.374, 0.0, 0.0], [2.687, 4.654, 0.0], [0.0, 0.0, 25.7]], "atoms_ang": ["Rh 1.344 0.775 6.291", "Rh 2.688 1.551 8.440", "Rh 4.031 2.327 10.622", "Rh 5.374 3.102 12.832", "Rh 6.718 3.878 15.017", "Rh 8.068 4.657 17.224", "Rh 2.687 3.103 6.294", "Rh 4.031 3.878 8.440", "Rh 5.373 4.654 10.617", "Rh 6.718 5.430 12.832", "Rh 8.061 6.206 15.039", "Rh 9.405 6.974 17.224", "Rh 10.747 7.757 19.368", "Rh 4.031 0.775 6.294", "Rh 5.374 1.551 8.440", "Rh 6.718 2.326 10.617", "Rh 8.062 3.102 12.832", "Rh 9.405 3.878 15.039", "Rh 10.743 4.657 17.224", "Rh 12.092 5.428 19.368", "Rh 5.375 3.103 6.294", "Rh 6.718 3.878 8.441", "Rh 8.063 4.654 10.617", "Rh 9.405 5.430 12.832", "Rh 10.749 6.206 15.039", "Rh 12.092 6.981 17.218", "Rh 13.437 7.757 19.368", "Ni 9.405 5.430 19.331"]}}, "clean_slab_r2SCAN": {"work_function_eV": 5.12, "largest_move_from_the_crystal's_sites_ang": 0.05}, "rigid_opening_with_guests_r2SCAN": {"columns": ["opening_ang", "energy_J_per_m2", "traction_GPa", "largest_moment_muB"], "rows": ["0 | 0.0 | 0.75 | 1.11", "0.25 | 0.429 | 28.4 | 1.13", "0.45 | 1.063 | 33.4 | 1.14", "0.65 | 1.719 | 31.7 | 1.14", "0.9 | 2.44 | 25.9 | 1.15", "1.4 | 3.446 | 14.6 | 1.15", "2.2 | 4.165 | 4.88 | 1.14", "apart | 4.495 | – | 1.14"]}, "rigid_opening_clean_r2SCAN": {"columns": ["opening_ang", "energy_J_per_m2", "traction_GPa"], "rows": ["0 | 0.0 | 0.17", "0.25 | 0.437 | 29.2", "0.45 | 1.093 | 34.5", "0.65 | 1.77 | 32.6", "0.9 | 2.513 | 26.8", "1.4 | 3.545 | 15.1", "2.2 | 4.276 | 4.88", "apart | 4.594 | –"]}, "notes_on_the_results": {"doubts": ["From either of two starts, a single point for PBEsol's value kept under half the moments of the state that it repeats, so it may be another magnetic state's.", "From either of two starts, a single point for RPBE's value kept under half the moments of the state that it repeats, so it may be another magnetic state's.", "r²SCAN gave the host's atoms at the faces moments of up to 0.76 μB, though the crystal isn't a magnet. It tends to overstate metals' magnetism."]}, "run_times": ["r²SCAN relaxation of the crystal, in VASP (1 atoms): 168 s on 16 vCPUs (AMD EPYC).", "a search of cuts and their faces on the learned potential PET-MAD (7 atoms): 60 s on 16 vCPUs (Intel Xeon).", "r²SCAN relaxation of a slab, in VASP (7 atoms): 399 s on 16 vCPUs (AMD EPYC).", "r²SCAN trial of moments, in VASP (7 atoms): 632 s on 16 vCPUs (AMD EPYC).", "r²SCAN relaxation of a slab, from a shake, in VASP (7 atoms): 745 s on 16 vCPUs (AMD EPYC).", "a search of faces in a wider cell on the learned potential PET-MAD (28 atoms): 215 s on 16 vCPUs (AMD EPYC).", "r²SCAN relaxation of a slab, in VASP, 3 runs (28 atoms): 482 to 3,843 s each on 32 vCPUs (AMD EPYC, Intel Xeon).", "r²SCAN trial of moments, in VASP (28 atoms): 1,344 s on 32 vCPUs (AMD EPYC).", "r²SCAN relaxation of a slab, from a shake, in VASP (28 atoms): 6,677 s on 32 vCPUs (AMD EPYC).", "a search of a guest's sites on the learned potential PET-MAD (28 atoms): 80 s on 16 vCPUs (AMD EPYC).", "r²SCAN single point of the closed cell, in VASP, 3 runs (28 atoms): 384 to 1,936 s each on 32 vCPUs (AMD EPYC, Intel Xeon).", "r²SCAN single point of a slab, in VASP, 4 runs (28 atoms): 1,616 to 6,911 s each on 32 vCPUs (Intel Xeon).", "r²SCAN single point of a partly opened cut, in VASP, 12 runs (28 atoms): 842 to 3,929 s each on 32 vCPUs (AMD EPYC, Intel Xeon).", "PBEsol relaxation of the crystal, in VASP (1 atoms): 27 s on 16 vCPUs (AMD EPYC).", "PBEsol single point of the closed cell, in VASP, 3 runs (28 atoms): 501 to 7,484 s each on 32 vCPUs (AMD EPYC, Intel Xeon).", "PBEsol single point of a slab, in VASP, 6 runs (28 atoms): 475 to 4,315 s each on 32 vCPUs (AMD EPYC, Intel Xeon).", "PBEsol single point of a partly opened cut, in VASP, 3 runs (28 atoms): 564 to 15,829 s each on 32 vCPUs (AMD EPYC).", "RPBE relaxation of the crystal, in VASP (1 atoms): 35 s on 16 vCPUs (AMD EPYC).", "RPBE single point of the closed cell, in VASP, 2 runs (28 atoms): 401 to 1,910 s each on 32 vCPUs (AMD EPYC).", "RPBE single point of a slab, in VASP, 6 runs (28 atoms): 646 to 3,895 s each on 32 vCPUs (AMD EPYC, Intel Xeon).", "RPBE single point of a partly opened cut, in VASP, 3 runs (28 atoms): 758 to 9,743 s each on 32 vCPUs (AMD EPYC, Intel Xeon).", "r²SCAN+rVV10 single point of the closed cell, in VASP, 2 runs (28 atoms): 573 to 2,689 s each on 32 vCPUs (AMD EPYC, Intel Xeon).", "r²SCAN+rVV10 single point of a slab, in VASP, 4 runs (28 atoms): 882 to 6,728 s each on 32 vCPUs (AMD EPYC, Intel Xeon).", "r²SCAN+rVV10 single point of a partly opened cut, in VASP, 2 runs (28 atoms): 1,178 to 3,298 s each on 32 vCPUs (AMD EPYC, Intel Xeon).", "r²SCAN relaxation of the crystal with its guest, in VASP, 2 runs (28 atoms): 2,087 to 2,835 s each on 32 vCPUs (AMD EPYC, Intel Xeon)."]}